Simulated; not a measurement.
{"series": "Bi clusters on monolayer WS₂", "what_changes": "the number of atoms", "about": "These values are gathered from the members' own records, and the series may have further members that aren't given here. A pair of members is compared in the methods that have both. The methods disagree on it if two put it in opposite orders, each by more than any stated margin, and it's otherwise too close to tell if one is within that margin. Signs are counted likewise. A percentage is null where the mean size is within the margin. Agreement between methods doesn't show that they're right.", "quantities": [{"quantity": "binding of the last atom, against a lone adatom, in eV", "methods_and_checks": ["Slab DFT in our DFT code, on the lowest flat and heaped clusters that a search with learned potentials and DFT found. Each semilocal method relaxed those, and any hybrid's or VASP's values are single points. A positive binding is a gain. One that breaks or much stretches a bond of the slab counts as reacted, and is used only where no other was found, or where most clusters react. A cluster is heaped if an atom sits on top of others, or stands over 1.2 Å above one and clearly further from the slab, so an upright one counts. Any other is called flat, and can be tilted, puckered or even three-dimensional. Either may be a saddle. This method missed our own marks against measurements. In r²SCAN+rVV10, dimers' binding on metals had a median error of 47% (0.09 eV; always guessing the measured median gives 34%), too strong in 6 of 14, with the right sign in 10 of 11 changes over 0.1 eV. Lone atoms' binding, nearly all on metals, had a median error of 26% (0.53 eV; always guessing the measured median gives 15%), too strong in 21 of 26, with the right sign in 48 of 62 changes over 0.1 eV. Whether the flat cluster of six is the lower gave the observed wetting in 50 of 59 pairs, and wrongly said 'wets' in 9 and 'does not wet' in 0, while guessing that metals alone are wetted gets 50. No nitride, silica or passivated face was among these. The search can miss a form's lowest cluster, and the slab, its mesh or a sheet's cell can be too small. A search of twice the effort from another seed, on 25 random pairs whose surface mostly stays intact, ended over 0.1 eV lower for 8 of 129 structures and as much higher for 1 (by at most 1.2 eV, or 11% of that one's binding against free atoms). It found 6 forms that the first hadn't, and missed 3. With a denser mesh (and a metal one layer thicker) or a wider sheet, the binding per atom of 12 clusters of four against free atoms moved by at most 0.09 eV (2%). Heaped less flat moved by at most 0.11 eV (10% of its mean size), but for one case whose new search missed the lowest heap, by 2.0 eV."], "members": [{"member": "2 atoms", "note": "Its own record lists doubts.", "r²SCAN+rVV10": 2.08, "PBEsol": 2.79, "rev-vdW-DF2": 2.68, "HSE06+D3(BJ)": 2.13}, {"member": "3 atoms", "note": "Its own record lists doubts.", "r²SCAN+rVV10": 2.16, "PBEsol": 2.47, "rev-vdW-DF2": 2.24}, {"member": "4 atoms", "note": "Its own record lists doubts.", "r²SCAN+rVV10": 3.17, "PBEsol": 3.73, "rev-vdW-DF2": 3.38}, {"member": "5 atoms", "note": "Its own record lists doubts.", "r²SCAN+rVV10": 1.25, "PBEsol": 1.58, "rev-vdW-DF2": 1.45}, {"member": "6 atoms", "note": "Its own record lists doubts.", "r²SCAN+rVV10": 2.22, "PBEsol": 2.71, "rev-vdW-DF2": 2.46}], "agreement": {"margin": 0.05, "all methods": {"on_each_member's_sign": {"agree": 5, "disagree": 0}, "on_each_pair's_order": {"agree": 8, "disagree": 2}}, "PBEsol against r²SCAN+rVV10": {"on_each_member's_sign": {"agree": 5, "disagree": 0}, "on_each_pair's_order": {"agree": 8, "disagree": 2}, "mean_difference": 0.48, "mean_absolute_difference_as_percent_of_the_mean_size": 22.1, "mean_absolute_difference_in_changes_between_members_as_percent_of_their_mean_size": 25.9}, "rev-vdW-DF2 against r²SCAN+rVV10": {"on_each_member's_sign": {"agree": 5, "disagree": 0}, "on_each_pair's_order": {"agree": 8, "disagree": 2}, "mean_difference": 0.266, "mean_absolute_difference_as_percent_of_the_mean_size": 12.2, "mean_absolute_difference_in_changes_between_members_as_percent_of_their_mean_size": 27.1}}}, {"quantity": "heaped less flat, for the whole cluster (positive if flat is lower), in eV", "methods_and_checks": ["Slab DFT in our DFT code, on the lowest flat and heaped clusters that a search with learned potentials and DFT found. Each semilocal method relaxed those, and any hybrid's or VASP's values are single points. A positive binding is a gain. One that breaks or much stretches a bond of the slab counts as reacted, and is used only where no other was found, or where most clusters react. A cluster is heaped if an atom sits on top of others, or stands over 1.2 Å above one and clearly further from the slab, so an upright one counts. Any other is called flat, and can be tilted, puckered or even three-dimensional. Either may be a saddle. This method missed our own marks against measurements. In r²SCAN+rVV10, dimers' binding on metals had a median error of 47% (0.09 eV; always guessing the measured median gives 34%), too strong in 6 of 14, with the right sign in 10 of 11 changes over 0.1 eV. Lone atoms' binding, nearly all on metals, had a median error of 26% (0.53 eV; always guessing the measured median gives 15%), too strong in 21 of 26, with the right sign in 48 of 62 changes over 0.1 eV. Whether the flat cluster of six is the lower gave the observed wetting in 50 of 59 pairs, and wrongly said 'wets' in 9 and 'does not wet' in 0, while guessing that metals alone are wetted gets 50. No nitride, silica or passivated face was among these. The search can miss a form's lowest cluster, and the slab, its mesh or a sheet's cell can be too small. A search of twice the effort from another seed, on 25 random pairs whose surface mostly stays intact, ended over 0.1 eV lower for 8 of 129 structures and as much higher for 1 (by at most 1.2 eV, or 11% of that one's binding against free atoms). It found 6 forms that the first hadn't, and missed 3. With a denser mesh (and a metal one layer thicker) or a wider sheet, the binding per atom of 12 clusters of four against free atoms moved by at most 0.09 eV (2%). Heaped less flat moved by at most 0.11 eV (10% of its mean size), but for one case whose new search missed the lowest heap, by 2.0 eV."], "members": [{"member": "3 atoms", "note": "Its own record lists doubts.", "r²SCAN+rVV10": 0.2, "PBEsol": 0.18, "rev-vdW-DF2": 0.24}, {"member": "4 atoms", "note": "Its own record lists doubts.", "r²SCAN+rVV10": -1.57, "PBEsol": -1.9, "rev-vdW-DF2": -1.68, "HSE06+D3(BJ)": -1.5, "r²SCAN+rVV10 in VASP": -1.56}, {"member": "5 atoms", "note": "Its own record lists doubts.", "r²SCAN+rVV10": -1.03, "PBEsol": -1.18, "rev-vdW-DF2": -0.93}, {"member": "6 atoms", "note": "Its own record lists doubts.", "r²SCAN+rVV10": -2.09, "PBEsol": -2.28, "rev-vdW-DF2": -1.91, "HSE06+D3(BJ)": -1.97}], "agreement": {"margin": 0.05, "all methods": {"on_each_member's_sign": {"agree": 4, "disagree": 0}, "on_each_pair's_order": {"agree": 6, "disagree": 0}}, "PBEsol against r²SCAN+rVV10": {"on_each_member's_sign": {"agree": 4, "disagree": 0}, "on_each_pair's_order": {"agree": 6, "disagree": 0}, "mean_difference": -0.172, "mean_absolute_difference_as_percent_of_the_mean_size": 14.1, "mean_absolute_difference_in_changes_between_members_as_percent_of_their_mean_size": 13.1}, "rev-vdW-DF2 against r²SCAN+rVV10": {"on_each_member's_sign": {"agree": 4, "disagree": 0}, "on_each_pair's_order": {"agree": 6, "disagree": 0}, "mean_difference": 0.0525, "mean_absolute_difference_as_percent_of_the_mean_size": 8.8, "mean_absolute_difference_in_changes_between_members_as_percent_of_their_mean_size": 12.6}, "HSE06+D3(BJ) against r²SCAN+rVV10": {"on_each_member's_sign": {"agree": 2, "disagree": 0}, "on_each_pair's_order": {"agree": 1, "disagree": 0}, "mean_difference": 0.095, "mean_absolute_difference_as_percent_of_the_mean_size": 5.2, "mean_absolute_difference_in_changes_between_members_as_percent_of_their_mean_size": 9.6}}}]}